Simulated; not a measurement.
{"material": "Pnma Ca₂GeO₄(010) on F-43m ZnS(110)", "family": "junctions of semiconductors and insulators", "design": {"substrate": "ZnS", "film": "Ca2GeO4", "fit": 1}, "method": "One abrupt interface between two stoichiometric slabs in vacuum, at 0 K, with the film strained to the substrate. Indices are on the axes of each space group's standard setting. Each crystal was relaxed beforehand in r²SCAN+rVV10 in VASP. The learned potential PET-MAD ranked its faces and endings, and with D3 chose the arrangement, and but for magnetic metals and some other magnets set the film's thinning and inner displacements and each slab's far face, which DFT holds as they are. r²SCAN+rVV10 in our DFT code (PAW, 480 eV, dipole correction) relaxed up to 6 Å on each side of the interface, and the same atoms of each slab alone, for up to three pairs of endings. The values are those of the pair with the highest work of separation less the cost of its two cuts, which is the potential's less what the bare slabs gain in DFT. Band edges are those of the unstrained bulk crystals in HSE06, plus any spin–orbit shift from r²SCAN in VASP, lined up by the atoms' potentials in each slab's middle, and followed to the interface along any field there.", "check_against_measurements": {"summary": "The valence offsets were compared with published measurements on 103 pairs, whatever face was measured, and the conduction offsets on 40, many of them derived from measured gaps. They were 0.91 and 0.93 eV off (root mean square). Half of the valence offsets were within 0.38 eV, but 19 missed by over 1 eV, and the worst by 3.9 eV. Sorted afterwards, those with a face that is said to be made neutral by a partly filled plane, or with a warning of a field, did no better than predicting no change, and those with a gap of over 6 eV were about 1.2 eV off. The work and the dipole are unchecked. About a fifth of the library was added after this comparison: most of its magnets, ordered alloys and semimetals, every crystal of over 24 atoms, and those with Pr, Nd or a noble gas.", "properties": {"valence offset": {"bar": "missed, with a mean error in a change of 0.92 eV, against a bar of 0.35 and 1.76 for predicting no change", "least_change_taken_as_resolved": "0.95 eV"}, "conduction offset": {"bar": "missed, with a mean error in a change of 0.70 eV, against a bar of 0.35 and 1.42 for predicting no change", "least_change_taken_as_resolved": "0.95 eV"}}}, "known_limit": "Our DFT code often warns that a k-mesh, which is shifted off Γ, lacks the crystal's symmetry. For 107 bulk crystals with that warning, the HSE06 gaps were within 0.1 eV of VASP's. Its effect on the slabs is untested.", "warnings": ["Only those faces of Ca₂GeO₄ that have small cells were tried, so it may have one of lower energy.", "Nothing tests how far the two crystals would react in time, or whether this interface could be grown. Other faces, endings or oxygen contents can give very different values."], "caution": "Some of these results are doubtful; see the notes after them.", "substrate": {"formula": "ZnS", "space_group": "F-43m", "lattice_lengths_A": [5.37, 5.37, 5.37], "face": "(110)", "cells_in_the_ending": 1, "outer_planes_before_relaxing": "ZnS, ZnS at 1.9 Å", "on_the_relaxed_bare_face": "each element's outermost atom lies at a depth of 0.0 Å for S and 0.6 Å for Zn", "hse06_gap_eV": 3.4, "r2scan_rvv10_gap_without_spin_orbit_coupling_eV": 2.7, "spin_orbit_coupling_included": true, "bare_ionisation_energy_eV": 6.79, "bare_electron_affinity_eV": 3.39}, "film": {"formula": "Ca2GeO4", "space_group": "Pnma", "lattice_lengths_A": [11.354, 6.769, 5.237], "face": "(010)", "cells_in_the_ending": 1, "outer_planes_before_relaxing": "CaO₂, Ca₂Ge₂O₄ at 1.7 Å (the cut goes through a plane of Ca₂O₄, and leaves it partly filled, with CaO₂)", "on_the_relaxed_bare_face": "each element's outermost atom lies at a depth of 0.0 Å for O, 0.0 Å for Ca and 1.4 Å for Ge", "note": "The lattice lengths are the unstrained crystal's, and the bare levels the strained film's.", "hse06_gap_eV": 5.45, "r2scan_rvv10_gap_without_spin_orbit_coupling_eV": 4.23, "spin_orbit_coupling_included": true, "bare_ionisation_energy_eV": 6.74, "bare_electron_affinity_eV": 1.29}, "fit": "1 cell of Ca₂GeO₄(010) on 3 of ZnS(110), with [001] along [001], in 61.2 Å² and 144 atoms; the film is strained by +2.5% and +0.3% in the plane and −1.1% along its normal", "values": {"valence_offset_eV": -1.75, "conduction_offset_eV": 0.3, "work_of_separation_J_per_m2": 1.13, "shortest_distance_across_A": 1.96, "interface_dipole_eV": -1.8, "alignment": "straddling (type I), with the lower conduction edge in ZnS and the higher valence edge in ZnS"}, "standard_errors": {}, "definitions": {"valence_offset_eV": "The film's valence edge less the substrate's.", "conduction_offset_eV": "The film's conduction edge less the substrate's.", "work_of_separation_J_per_m2": "The energy to part the interface into two relaxed slabs, with the film still strained.", "shortest_distance_across_A": "The shortest distance between an atom of the substrate and one of the film.", "interface_dipole_eV": "How far joining raises the film's levels against the substrate's, from where a common vacuum level puts them."}, "search": ["the learned potential PET-MAD, with D3's dispersion, relaxed 32 placings, and has a work of separation of 1.14 J/m² for this one", "ZnS ends, before relaxing and in one cell of its face, in ZnS, ZnS at 1.9 Å", "Ca₂GeO₄ ends, before relaxing and in one cell of its face, in CaO₂, Ca₂Ge₂O₄ at 1.7 Å (the cut goes through a plane of Ca₂O₄, and leaves it partly filled, with CaO₂)"], "other_endings": [], "bonding": "shortest distance across 1.96 Å (O–Zn, the film's atom first); contacts within 1.17 times their covalent radii and 0.7 Å of both atoms' shortest: O–Zn 4.9 per nm² at 1.96–2.04 Å, Ca–S 4.9 per nm² at 2.79–3.11 Å, Ca–Zn 1.6 per nm² at 3.30 Å", "structure": {"cell_A": [[0.0, 5.37, 0.0], [-11.392, 0.0, 0.0], [0.0, 0.0, 51.2]], "symbols": "Zn S Zn S Zn S Zn S Zn S Zn S Zn S Zn S Zn S Zn S Zn S Zn S Zn S Zn S Zn S Zn S Zn S Zn S Zn S Zn S Zn S Zn S Zn S Zn S Zn S Zn S Zn S Zn S Zn S Zn S Ca O O Ca Ca Ge Ge O O O O O O Ca Ca O O Ca Ca Ge Ge O O O O O O Ca Ca O O Ca Ca Ge Ge O O O O O O Ca Ca O O Ca Ca Ge Ge O O O O O O Ca Ca O O Ca Ca Ge Ge O O O O O O Ca Ca O O Ca Ca Ge Ge O O O O O O Ca", "substrate_atoms": 60, "positions_from_the_learned_potential_A": [[-5.7, 3.07, 7.2], [-3.8, 4.12, 6.63], [-7.59, 5.37, 8.57], [-5.7, 1.34, 8.68], [-5.7, 2.7, 10.58], [-7.59, 4.05, 10.53], [-3.8, 5.37, 12.45], [-5.7, 1.34, 12.45], [-5.7, 2.69, 14.35], [-3.8, 4.03, 14.35], [-7.6, 0.0, 16.25], [-5.7, 1.34, 16.25], [-5.7, 2.69, 18.15], [-7.6, 4.03, 18.15], [-7.56, 5.34, 20.06], [-5.7, 1.37, 20.09], [-5.59, 2.74, 22.01], [-7.6, 4.0, 21.99], [-7.38, 0.36, 23.56], [-5.54, 1.6, 24.0], [-1.9, 3.07, 7.2], [-0.0, 4.12, 6.63], [-3.8, 5.37, 8.57], [-1.9, 1.34, 8.68], [-1.9, 2.7, 10.58], [-3.8, 4.05, 10.53], [-0.0, 5.37, 12.45], [-1.9, 1.34, 12.45], [-1.9, 2.69, 14.35], [-0.0, 4.03, 14.35], [-3.8, 0.0, 16.25], [-1.9, 1.34, 16.25], [-1.9, 2.69, 18.15], [-3.8, 4.03, 18.15], [-3.81, 0.0, 20.08], [-1.92, 1.34, 20.01], [-1.98, 2.66, 21.92], [-3.77, 4.15, 22.05], [-3.71, 0.11, 24.06], [-1.91, 1.51, 23.86], [-9.5, 3.07, 7.2], [-7.6, 4.12, 6.63], [-11.39, 5.37, 8.57], [-9.49, 1.34, 8.68], [-9.49, 2.7, 10.58], [-11.39, 4.05, 10.53], [-7.6, 5.37, 12.45], [-9.49, 1.34, 12.45], [-9.49, 2.69, 14.35], [-7.6, 4.03, 14.35], [0.0, 0.0, 16.25], [-9.49, 1.34, 16.25], [-9.49, 2.69, 18.15], [0.0, 4.03, 18.15], [-0.01, 0.01, 20.03], [-9.47, 1.3, 20.0], [-9.52, 2.58, 21.89], [-0.01, 3.94, 21.84], [-0.38, 5.31, 23.6], [-9.63, 1.19, 23.78], [-2.65, 1.07, 44.52], [-0.31, 1.37, 44.12], [-4.72, 2.24, 44.57], [-0.58, 3.39, 42.76], [-6.43, 0.96, 43.15], [-10.23, 1.01, 43.14], [-4.27, 3.21, 43.18], [-2.65, 2.51, 42.89], [-8.58, 1.65, 43.36], [-10.15, 4.66, 42.96], [-4.15, 4.97, 43.28], [-5.2, 2.46, 41.84], [-10.66, 1.94, 41.64], [-8.8, 3.4, 41.7], [-3.34, 0.84, 41.39], [-1.45, 4.74, 41.15], [-6.96, 5.07, 41.24], [-5.78, 3.48, 39.79], [-11.38, 0.79, 39.81], [-7.82, 0.41, 39.85], [-2.18, 3.87, 39.79], [-3.8, 4.63, 39.78], [-9.39, 4.97, 39.87], [-7.82, 2.17, 39.85], [-2.2, 2.13, 39.81], [-7.06, 5.0, 38.43], [-1.37, 4.64, 38.42], [-3.22, 0.8, 38.15], [-8.92, 3.49, 38.15], [-10.78, 1.97, 37.87], [-5.08, 2.33, 37.88], [-0.72, 3.51, 36.48], [-6.41, 0.77, 36.48], [-10.02, 1.17, 36.48], [-4.32, 3.11, 36.48], [-2.71, 2.33, 36.48], [-8.4, 1.93, 36.48], [-9.96, 4.79, 36.48], [-4.31, 4.87, 36.48], [-5.08, 2.33, 35.08], [-10.78, 1.97, 35.08], [-8.92, 3.49, 34.8], [-3.23, 0.8, 34.8], [-1.38, 4.64, 34.53], [-7.06, 5.01, 34.52], [-5.74, 3.47, 33.13], [-0.05, 0.83, 33.13], [-7.83, 0.43, 33.13], [-2.13, 3.86, 33.13], [-3.75, 4.64, 33.13], [-9.44, 5.05, 33.13], [-7.88, 2.19, 33.13], [-2.14, 2.11, 33.13], [-7.06, 5.0, 31.74], [-1.37, 4.64, 31.73], [-3.22, 0.8, 31.46], [-8.92, 3.49, 31.46], [-10.78, 1.97, 31.18], [-5.08, 2.33, 31.19], [-0.76, 3.51, 29.73], [-6.36, 0.78, 29.85], [-9.99, 1.16, 29.83], [-4.31, 3.12, 29.77], [-2.73, 2.31, 29.76], [-8.35, 1.89, 29.86], [-9.99, 4.79, 29.82], [-4.27, 4.87, 29.74], [-5.11, 2.37, 28.36], [-10.69, 2.03, 28.45], [-8.81, 3.46, 28.25], [-3.31, 0.83, 27.93], [-1.5, 4.78, 27.8], [-6.95, 5.0, 27.91], [-5.77, 3.41, 26.4], [-0.1, 0.87, 26.69], [-7.87, 0.44, 26.64], [-1.9, 3.83, 26.33], [-3.51, 4.5, 25.84], [-9.49, 5.09, 26.78], [-7.88, 2.18, 26.53], [-1.97, 2.18, 26.8], [-7.32, 4.77, 25.28], [-0.47, 4.23, 25.3], [-9.39, 3.7, 24.98]], "relaxed_positions_A": [[-5.7, 3.07, 7.2], [-3.8, 4.12, 6.63], [-7.59, 5.37, 8.57], [-5.7, 1.34, 8.68], [-5.7, 2.7, 10.58], [-7.59, 4.05, 10.53], [-3.8, 5.37, 12.45], [-5.7, 1.34, 12.45], [-5.7, 2.69, 14.35], [-3.8, 4.03, 14.35], [-7.6, 0.0, 16.25], [-5.7, 1.34, 16.25], [-5.7, 2.69, 18.15], [-7.6, 4.03, 18.15], [-7.56, 5.34, 20.06], [-5.7, 1.37, 20.1], [-5.59, 2.74, 22.01], [-7.6, 4.0, 21.99], [-7.38, 0.35, 23.57], [-5.54, 1.59, 24.02], [-1.9, 3.07, 7.2], [-0.0, 4.12, 6.63], [-3.8, 5.37, 8.57], [-1.9, 1.34, 8.68], [-1.9, 2.7, 10.58], [-3.8, 4.05, 10.53], [0.0, 5.37, 12.45], [-1.9, 1.34, 12.45], [-1.9, 2.69, 14.35], [0.0, 4.03, 14.35], [-3.8, 0.0, 16.25], [-1.9, 1.34, 16.25], [-1.9, 2.69, 18.15], [-3.8, 4.03, 18.15], [-3.81, -0.0, 20.07], [-1.91, 1.34, 20.02], [-1.98, 2.66, 21.92], [-3.77, 4.15, 22.05], [-3.7, 0.11, 24.06], [-1.91, 1.51, 23.86], [-9.5, 3.07, 7.2], [-7.6, 4.12, 6.63], [-11.39, 5.37, 8.57], [-9.49, 1.34, 8.68], [-9.49, 2.7, 10.58], [-11.39, 4.05, 10.53], [-7.6, 5.37, 12.45], [-9.49, 1.34, 12.45], [-9.49, 2.69, 14.35], [-7.6, 4.03, 14.35], [0.0, 0.0, 16.25], [-9.49, 1.34, 16.25], [-9.49, 2.69, 18.15], [0.0, 4.03, 18.15], [-0.02, 0.01, 20.02], [-9.47, 1.29, 20.0], [-9.52, 2.57, 21.88], [-0.01, 3.94, 21.84], [-0.38, 5.31, 23.6], [-9.63, 1.19, 23.78], [-2.65, 1.07, 44.52], [-0.32, 1.37, 44.12], [-4.73, 2.25, 44.57], [-0.58, 3.39, 42.76], [-6.43, 0.96, 43.15], [-10.23, 1.01, 43.15], [-4.27, 3.21, 43.18], [-2.66, 2.52, 42.89], [-8.59, 1.66, 43.36], [-10.15, 4.66, 42.97], [-4.15, 4.97, 43.29], [-5.2, 2.46, 41.85], [-10.66, 1.95, 41.65], [-8.8, 3.4, 41.71], [-3.34, 0.85, 41.4], [-1.45, 4.74, 41.15], [-6.96, 5.07, 41.25], [-5.78, 3.48, 39.79], [-11.38, 0.79, 39.82], [-7.82, 0.42, 39.86], [-2.18, 3.88, 39.79], [-3.8, 4.64, 39.79], [-9.4, 4.97, 39.88], [-7.83, 2.17, 39.85], [-2.2, 2.13, 39.81], [-7.07, 5.01, 38.43], [-1.38, 4.65, 38.43], [-3.23, 0.81, 38.15], [-8.93, 3.49, 38.16], [-10.79, 1.97, 37.87], [-5.08, 2.33, 37.88], [-0.72, 3.51, 36.48], [-6.41, 0.78, 36.48], [-10.02, 1.18, 36.48], [-4.32, 3.12, 36.48], [-2.71, 2.34, 36.48], [-8.4, 1.93, 36.48], [-9.97, 4.79, 36.48], [-4.31, 4.87, 36.48], [-5.08, 2.33, 35.08], [-10.79, 1.97, 35.09], [-8.92, 3.49, 34.81], [-3.23, 0.81, 34.81], [-1.38, 4.65, 34.53], [-7.06, 5.01, 34.53], [-5.74, 3.47, 33.13], [-0.05, 0.83, 33.14], [-7.83, 0.44, 33.13], [-2.14, 3.87, 33.13], [-3.75, 4.64, 33.13], [-9.45, 5.05, 33.14], [-7.88, 2.19, 33.13], [-2.15, 2.11, 33.13], [-7.07, 5.01, 31.74], [-1.38, 4.65, 31.73], [-3.23, 0.81, 31.46], [-8.93, 3.49, 31.46], [-10.79, 1.97, 31.18], [-5.08, 2.33, 31.19], [-0.76, 3.51, 29.73], [-6.36, 0.78, 29.86], [-9.98, 1.17, 29.84], [-4.31, 3.12, 29.78], [-2.73, 2.31, 29.77], [-8.35, 1.9, 29.87], [-9.99, 4.79, 29.83], [-4.27, 4.87, 29.75], [-5.11, 2.38, 28.37], [-10.69, 2.04, 28.46], [-8.8, 3.47, 28.26], [-3.31, 0.83, 27.93], [-1.5, 4.79, 27.81], [-6.95, 5.01, 27.92], [-5.77, 3.42, 26.41], [-0.1, 0.87, 26.7], [-7.88, 0.44, 26.65], [-1.9, 3.84, 26.34], [-3.51, 4.51, 25.84], [-9.5, 5.09, 26.79], [-7.89, 2.18, 26.54], [-1.96, 2.19, 26.81], [-7.33, 4.77, 25.29], [-0.47, 4.24, 25.31], [-9.39, 3.7, 24.98]], "largest_force_eV_per_A": 0.018}, "notes_on_the_results": {"warnings": ["Ca₂GeO₄'s bare levels, and so the dipole, are those of its partly filled plane, and may be far from a real surface's. So may the line-up, where the crystals hardly bond."]}, "run_times": ["structure search with the learned potential PET-MAD and D3 (144 atoms): 297 s on 16 vCPUs (AMD EPYC).", "r²SCAN+rVV10 potentials and edges of a bulk crystal in our DFT code, 2 runs (2 to 28 atoms): 4 to 8 s each on 16 vCPUs (AMD EPYC).", "HSE06 band edges of a bulk crystal in our DFT code (2 atoms): 9 s on 16 vCPUs (Intel Xeon).", "HSE06 band edges of a bulk crystal in our DFT code (28 atoms): 22 s on 60 vCPUs (AMD EPYC).", "r²SCAN+rVV10 relaxation of a slab in our DFT code, 3 runs (60 to 144 atoms): 33 to 381 s each on 16 vCPUs (AMD EPYC, Intel Xeon).", "r²SCAN+rVV10 single point of a slab in our DFT code, 3 runs (60 to 144 atoms): 21 to 254 s each on 16 vCPUs (AMD EPYC, Intel Xeon)."]}